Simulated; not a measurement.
{"formula": "Fr2MnTe2S6", "space_group": "P-3c1", "property": "relaxed structure and formation energy", "method": {"name": "r²SCAN+rVV10", "program": "dft", "known_error": "On compounds with a large volume per atom in our tests, it missed measured formation enthalpies by 0.06 eV per atom and volumes by 1.7% on average."}, "notes": ["DFT took every step of the relaxation. No distortion of lower symmetry was looked for, except any that an order of spins or orbitals brings, so the crystal may be unstable against one.", "The values with spin–orbit coupling rest on a further run, with no atom moved and the spins started along c. All the others leave it out.", "The hull is built from a list of measured and predicted phases of these elements, in the same method. Most of those were relaxed by a learned potential and then loosely by DFT, which in a few left the potential's cell as it was.", "Our list of phases has no other structure of this formula, so none was compared.", "Nearly all the compounds of Fr from which the hull is built are copies of like elements' compounds, so a missing competing phase is likelier than usual.", "Francium has no stable isotope, so this crystal is radioactive.", "Its gap is called direct or indirect in the zone of the magnetic cell, which is twice as large as the crystal's primitive cell and folds its bands.", "Without a U, the gap in r²SCAN+rVV10 of a compound with moments on an open d shell can be several times too narrow.", "r²SCAN+rVV10 can choose the wrong magnetic order, or give one to a crystal that really has none."], "caution": "Some of these results are doubtful; see the notes after them.", "values": {"formation_energy_eV_per_atom": -0.689, "energy_above_hull_meV_per_atom": 9, "band_gap_eV": 1.31, "gap_is_direct": true, "least_direct_gap_eV": 1.31, "density_g_per_cm3": 4.63, "volume_Å3_per_atom": 30.92, "magnetic_order": "antiferromagnetic", "kind_of_order_is_decided_in_this_method": true, "net_moment_μB_per_formula_unit": 0.0, "formation_energy_with_spin_orbit_eV_per_atom": -0.684, "band_gap_with_spin_orbit_eV": 1.28, "dimensions_of_bonding": 3, "is_polar": false, "nearest_neighbours_Å": {"Te–S": 2.36, "Mn–S": 2.59, "Fr–S": 3.57}, "neighbours": {"Fr": "9 S (3 at 3.57, 3 at 3.74 and 3 at 4.13 Å) and 1 Te at 3.92 Å [1 more Te at 4.16 Å]", "Mn": "6 S at 2.59 Å [MnS₆ octahedron, angles 82 to 98°]", "Te": "3 S at 2.36 Å and 1 Fr at 3.92 Å", "S": "1 Te at 2.36 Å, 1 Mn at 2.59 Å (Te–S–Mn 111°) and 3 Fr (1 at 3.57, 1 at 3.74 and 1 at 4.13 Å)"}, "lowest_mixture_of_other_formulas": [{"formula": "Fr2TeS3", "space_group": "P2_1/c", "share_of_atoms": 0.364, "formation_energy_eV_per_atom": -0.872, "structure_is_by_analogy": true}, {"formula": "FrTeS3", "space_group": "P2_1/c", "share_of_atoms": 0.303, "formation_energy_eV_per_atom": -0.537, "structure_is_by_analogy": true}, {"formula": "MnS2", "space_group": "P-3m1", "share_of_atoms": 0.273, "formation_energy_eV_per_atom": -0.8, "structure_is_by_analogy": true}, {"formula": "Te", "share_of_atoms": 0.061}], "energy_above_that_mixture_meV_per_atom": 9}, "structure": {"cell": {"a": 6.971, "c": 16.161}, "sites": [["Fr", "4d", "1/3", "2/3", 0.2049], ["Mn", "2b", 0, 0, 0], ["Te", "4d", "1/3", "2/3", 0.4625], ["S", "12g", 0.1167, 0.3224, 0.396]], "relaxed_in": "r²SCAN+rVV10", "before_relaxation": {"source": "a guess, made by putting other elements into another crystal's structure, with its cell estimated from like compounds, by learned potentials and a fit to DFT's volumes", "space_group": "P-3c1", "cell": {"a": 7.077, "c": 16.375}, "sites": [["Fr", "4d", "1/3", "2/3", 0.2024], ["Mn", "2b", 0, 0, 0], ["Te", "4d", "1/3", "2/3", 0.4611], ["S", "12g", 0.1174, 0.3253, 0.3953]]}}, "notes_on_the_results": {"notes": ["Through its 6 S, Mn shares corners with 6 Te. Through its 3 S, Te shares corners with 3 Mn. That count leaves out Fr.", "The formation energy is relative to bcc Fr (a calculated form, as the solid has never been made), antiferromagnetic δ-Mn (lower in r²SCAN+rVV10 than its usual form), trigonal Te and orthorhombic S₈.", "The relaxed crystal is itself among the listed phases, one built by analogy with a form of Cs₂MnTe₂S₆.", "A non-collinear magnetic order, of which none was calculated, is likely to be lower."]}, "run_times": {"relaxation_and_ground_state": ["r²SCAN+rVV10 single point, 11 runs (spin-polarised): from 22 s (22 atoms, 36 k-points, light settings) to 4.9 min (44 atoms, 36 k-points) on 16 vCPUs (Intel Xeon), summing to 16 min.", "r²SCAN+rVV10 single point, 3 runs (22 atoms, spin-polarised, light settings): from 50 s (9 k-points) to 80 s (18 k-points) on 4 vCPUs (Intel Xeon), summing to 3.1 min.", "r²SCAN+rVV10 relaxation (22 atoms, 36 k-points, spin-polarised, 6 steps): 3.0 min on 16 vCPUs (Intel Xeon).", "r²SCAN+rVV10 single point with band energies, 3 runs (44 atoms, spin-polarised): from 3.3 min (6 k-points, bands at 11 k-points) to 7.7 min (36 k-points, bands at 28 k-points) on 16 vCPUs (Intel Xeon), summing to 15 min.", "r²SCAN+rVV10+SOC single point with band energies (44 atoms, 6 k-points, bands at 11 k-points): 37 min on 16 vCPUs (Intel Xeon).", "Together these used 19 vCPU-hours."]}}